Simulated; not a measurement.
{"formula": "Y2TaNi9", "space_group": "P4/mmm", "property": "plasma frequency and Fermi velocity", "method": {"name": "r²SCAN", "program": "The DFT code and BoltzTraP2 26.3.1", "known_error": "In our tests on 28 metals, its plasma frequencies missed the measured ones by 13% in the median and were mostly too high, most of all in the magnets Fe and FeSn, at 1.7 and 2.6 times the measured."}, "notes": ["BoltzTraP2 interpolated the bands from 2052 irreducible k-points. The sums over the Fermi surface are at 300 K, without spin–orbit coupling. The plasma frequency is Drude's, unscreened. All electrons are taken to have one mean free path λ, which isn't calculated. Correlations that make electrons heavier are left out."], "structure": {"cell": {"a": 3.748, "c": 11.328}, "sites": [["Y", "2g", 0, 0, 0.3302], ["Ta", "1a", 0, 0, 0], ["Ni", "1c", 0.5, 0.5, 0], ["Ni", "2e", 0, 0.5, 0.5], ["Ni", "2h", 0.5, 0.5, 0.3222], ["Ni", "4i", 0, 0.5, 0.1503]], "relaxed_in": "r²SCAN", "starting_structure": "a guess, made by putting other elements into a known structure and scaling its cell"}, "values": {"plasma_frequency_eV": 3.05, "rms_fermi_velocity_1e5_m_per_s": 4.9, "resistivity_times_mean_free_path_1e-16_ohm_m2": 29.0, "lowest_plasma_frequency_eV": 2.83, "highest_plasma_frequency_eV": 3.15, "resistivity_times_mean_free_path_along_best_axis_1e-16_ohm_m2": 25.6, "resistivity_times_mean_free_path_along_worst_axis_1e-16_ohm_m2": 39.5}, "ground_state": {"method": "r²SCAN", "program": "dft", "energy_above_hull_meV_per_atom": 116, "magnetic_order": "none"}, "notes_on_the_results": {"notes": ["The plasma frequency is 3.15 eV in the ab plane and 2.83 along c, with a root mean square of 3.05. On their own k-mesh, these sums have 0.20 states per eV and atom at the Fermi level.", "The resistivity times λ is 25.6 × 10⁻¹⁶ Ω m² in the ab plane and 39.5 along c, with a harmonic mean of 29.0."]}, "run_times": {"this_property": ["r²SCAN single point with band energies (12 atoms, 288 k-points, bands at 60 k-points): 16 s on 4 vCPUs (AMD EPYC).", "r²SCAN single point with band energies, 10 runs (12 atoms, 288 k-points): from 11 s (bands at 140 k-points) to 24 s (bands at 684 k-points) on 16 vCPUs (AMD EPYC), summing to 3.1 min.", "BoltzTraP2, band interpolation and Boltzmann transport, 5 runs (12 atoms): from 6 s (8 bands, 60 irreducible k-points) to 39 s (10 bands, 2,052 irreducible k-points) on 4 vCPUs (AMD EPYC), summing to 74 s.", "Together these used 56 vCPU-minutes."]}}